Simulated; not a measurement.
{"formula": "Mg3Mo2O8(OH)2", "space_group": "P2_1/c", "property": "effective masses", "method": {"name": "r²SCAN without spin–orbit coupling or phonons, as the bare bands' conductivity masses, averaged over each edge's carriers at 300 K", "program": "The DFT code and BoltzTraP2 26.3.1"}, "notes": ["A carrier's mass is the harmonic mean over directions.", "The distance to the next band is the least at one k-point, among the states within 0.1 eV of the edge.", "Coordinates of k are in the reciprocal axes of the conventional cell.", "The remaining notes are on the crystal's structure and ground state.", "In a wide-gap oxide of Ti, V, Nb, Ta, Mo or W, the gap in r²SCAN is typically 0 to 15% below the measured edge of absorption, by our tests."], "caution": "Some of these results are doubtful; see the notes after them.", "structure": {"cell": {"a": 5.337, "b": 14.672, "c": 6.766, "beta": 127.63}, "sites": [["Mg", "2a", 0, 0, 0], ["Mg", "4e", 0.4119, 0.0992, 0.5172], ["Mo", "4e", 0.3964, 0.6537, 0.3759], ["O", "4e", 0.0212, 0.6416, 0.0881], ["O", "4e", 0.1922, 0.5245, 0.8573], ["O", "4e", 0.3129, 0.1095, 0.1505], ["O", "4e", 0.3999, 0.5887, 0.601], ["O", "4e", 0.4571, 0.7312, 0.9572], ["H", "4e", 0.0691, 0.5553, 0.8978]], "relaxed_in": "r²SCAN", "starting_structure": "a guess, made by putting other elements into another crystal's structure, and relaxing or resizing it with learned potentials"}, "values": {"electron_mass_mₑ": 14, "electron_masses_by_direction_mₑ": {"at 19° from the normal to the ab plane": 8.0, "at 19° from a": 17, "along b": 27}, "electron_density_of_states_mass_mₑ": 14, "effective_density_of_conduction_states_at_300_K_per_cm3": 1.3e+21, "conduction_bottom_at": "zone-boundary point k = (0.5, 0, 0)", "distance_to_the_next_conduction_band_eV": 0.0, "hole_mass_mₑ": 6.9, "hole_masses_by_direction_mₑ": {"along b": 4.7, "at 10° from the normal to the bc plane": 5.8, "at 10° from c": 21}, "hole_density_of_states_mass_mₑ": 9.3, "effective_density_of_valence_states_at_300_K_per_cm3": 7.1e+20, "valence_top_at": "near k = (0.58, 0, −0.2)", "distance_to_the_next_valence_band_eV": 0.0}, "ground_state": {"method": "r²SCAN", "program": "dft", "energy_above_hull_meV_per_atom": 0, "magnetic_order": "none"}, "notes_on_the_results": {"notes": ["The valence band comes within 0.02 eV of its top at the zone-boundary point k = (0.5, 0, 0) too."], "on_the_method": {"known_error": "We have no test on bands as narrow as its electrons' and holes', whose masses depend strongly on the functional, and whose real carriers often hop as small polarons."}}, "run_times": {"this_property": ["r²SCAN single point with band energies, 5 runs (34 atoms, 24 k-points): from 16 s (bands at 48 k-points) to 78 s (bands at 320 k-points) on 16 vCPUs (Intel Xeon), summing to 4.2 min.", "r²SCAN single point with band energies (34 atoms, 24 k-points, bands at 1 k-point): 26 s on 4 vCPUs (Intel Xeon).", "BoltzTraP2, band interpolation and Boltzmann transport (34 atoms, 18 bands, 548 irreducible k-points): 6 s on 4 vCPUs (Intel Xeon).", "Together these used 69 vCPU-minutes."]}}